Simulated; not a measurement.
{"formula": "Ta12O29", "space_group": "C2/m", "property": "phonon spectrum", "method": {"name": "harmonic phonons by finite displacements in r²SCAN", "program": "The DFT code for the forces and phonopy 4.13 for the interpolation, with our own scripts for the force constants and sums", "known_error": "In our tests on crystals that r²SCAN makes metals without moments, the entropy at 298 K was typically 2% from the measured one and at worst 13% too low (13 crystals), the highest optical frequency at Γ, without any longitudinal shift, typically 4% and at worst 14% (14), and the zone's boundary wasn't tested."}, "notes": ["The force constants are from frozen waves at 6 distinct wavevectors, on a superlattice that is at least 7 Å across. The softest waves were calculated again with more k-points.", "The electrons are smeared by 0.15 eV, which weakens any anomaly that comes from the Fermi surface.", "On a superlattice under 10 Å across the displacements may be off by 5% or more, since it has few of the long waves on which they rest.", "The sums over the modes are given whether or not the crystal survives to each temperature, and leave out anharmonicity, thermal expansion and the electrons' part.", "The k-points can move a metal's low modes far: in our tests a denser mesh raised one by half in one metal, and made a large imaginary one real in another.", "An instability that the Fermi surface causes between the calculated wavevectors could be missed, as could a weak one to a uniform strain.", "The Debye temperature is that of a Debye spectrum with the same mean frequency, and can lie far from the usual one, which rests on the sound waves.", "The dispersion's lines are in the reciprocal axes of the conventional cell, and run from Γ up to the wave that doubles the primitive cell. A point with * is interpolated, which is least sure for the lowest branches, and can make a real mode imaginary. On a superlattice under 10 Å across, a low mode with * can be off by half or more, as one was in our test of HfVGe. Only the lowest and the highest modes are listed, and … stands for the rest.", "Wavevectors q are in the reciprocal axes of the conventional cell.", "The values leave out spin–orbit coupling."], "caution": "Some of these results are doubtful; see the notes after them.", "values": {"has_imaginary_modes": false, "highest_frequency_cm-1": 1038, "optical_frequencies_at_gamma_cm-1": [28, 37, 45, 47, 52, 54, 63, 65, 69, 80, 94, 97, 97, 113, 115, 117, 122, 132, 133, 136, 137, 141, 147, 158, 166, 168, 169, 182, 184, 185, 207, 211, 212, 215, 219, 222, 226, 226, 227, 227, 234, 237, 244, 244, 245, 249, 253, 259, 261, 264, 267, 269, 273, 273, 278, 282, 282, 287, 290, 293, 294, 295, 295, 303, 306, 306, 308, 310, 311, 313, 323, 335, 346, 355, 357, 372, 377, 379, 380, 393, 401, 414, 420, 427, 430, 437, 446, 474, 475, 481, 487, 511, 518, 528, 533, 556, 558, 596, 597, 662, 668, 669, 672, 680, 684, 696, 699, 736, 743, 747, 762, 766, 831, 849, 855, 884, 922, 949, 985, 1027], "frequencies_at_zone_boundary_cm-1": {"q = (0, 0, 1/2)": [24, 28, 28, 29, 34, 38, 54, 56, 57, 62, 65, 67, 80, 91, 94, 98, 101, 113, 115, 125, 132, 133, 134, 137, 142, 155, 162, 166, 166, 174, 181, 182, 192, 204, 208, 212, 215, 218, 223, 224, 225, 227, 228, 234, 234, 241, 245, 247, 250, 259, 259, 265, 266, 269, 272, 273, 278, 280, 280, 283, 286, 286, 290, 292, 294, 295, 296, 303, 306, 307, 308, 313, 320, 321, 342, 343, 349, 363, 364, 375, 379, 386, 392, 403, 412, 419, 428, 431, 437, 446, 473, 475, 481, 487, 511, 518, 528, 533, 556, 558, 596, 597, 662, 664, 668, 677, 681, 684, 696, 699, 736, 743, 746, 762, 765, 836, 846, 855, 880, 921, 951, 985, 1027], "q = (1, 0, 0)": [25, 37, 39, 47, 52, 56, 58, 61, 68, 71, 74, 96, 96, 97, 107, 107, 108, 108, 110, 113, 119, 122, 126, 130, 134, 147, 155, 162, 164, 165, 168, 182, 185, 191, 196, 208, 219, 224, 229, 230, 231, 236, 238, 242, 244, 245, 248, 248, 251, 256, 256, 267, 267, 269, 273, 275, 278, 279, 280, 284, 285, 286, 292, 293, 293, 295, 302, 303, 308, 311, 318, 319, 320, 330, 337, 342, 350, 355, 365, 373, 379, 388, 396, 400, 407, 415, 428, 435, 436, 438, 472, 476, 478, 486, 511, 518, 528, 533, 556, 558, 595, 598, 662, 662, 668, 674, 678, 685, 696, 699, 732, 747, 749, 764, 774, 837, 849, 869, 875, 920, 958, 974, 1023], "q = (1, 0, 1/2)": [25, 34, 38, 41, 46, 49, 59, 67, 70, 71, 76, 95, 97, 97, 102, 107, 108, 110, 110, 112, 117, 130, 132, 134, 136, 144, 146, 152, 169, 170, 177, 180, 182, 187, 190, 212, 217, 225, 229, 231, 231, 234, 238, 242, 244, 245, 245, 247, 253, 255, 262, 264, 266, 270, 271, 272, 279, 280, 281, 283, 286, 287, 292, 294, 296, 301, 302, 305, 308, 309, 310, 311, 323, 335, 335, 343, 346, 360, 367, 373, 381, 386, 396, 398, 410, 416, 428, 435, 437, 438, 472, 475, 478, 486, 511, 518, 528, 533, 556, 558, 595, 598, 662, 662, 668, 675, 678, 685, 697, 699, 732, 745, 750, 763, 774, 836, 853, 868, 875, 921, 956, 975, 1023], "q = (1/2, 1/2, 1/2)": [67, 74, 79, 82, 84, 85, 91, 93, 103, 103, 105, 117, 126, 128, 131, 139, 147, 149, 153, 158, 160, 162, 168, 173, 175, 178, 183, 184, 188, 189, 191, 197, 200, 204, 206, 214, 215, 220, 231, 231, 234, 237, 241, 245, 250, 254, 256, 258, 258, 263, 265, 268, 271, 275, 279, 280, 284, 292, 295, 301, 304, 316, 320, 328, 333, 342, 345, 346, 346, 352, 354, 359, 360, 365, 367, 371, 373, 376, 385, 386, 389, 398, 398, 400, 402, 408, 411, 414, 415, 415, 417, 418, 429, 437, 603, 606, 644, 657, 662, 662, 675, 692, 698, 698, 700, 710, 711, 717, 719, 752, 752, 787, 788, 807, 808, 884, 887, 898, 906, 952, 956, 1005, 1038], "q = (1/2, 1/2, 0)": [68, 72, 74, 80, 84, 86, 92, 93, 102, 103, 106, 121, 128, 128, 133, 140, 143, 150, 152, 152, 161, 169, 170, 173, 173, 176, 178, 185, 192, 192, 195, 195, 196, 204, 206, 210, 215, 230, 231, 232, 232, 239, 243, 245, 248, 249, 255, 258, 259, 263, 264, 266, 268, 270, 278, 279, 287, 289, 298, 298, 303, 321, 323, 332, 334, 341, 341, 344, 350, 354, 356, 357, 360, 361, 364, 368, 375, 379, 384, 384, 392, 393, 400, 402, 405, 410, 411, 412, 414, 415, 416, 418, 430, 437, 604, 605, 647, 652, 658, 668, 675, 692, 699, 699, 699, 708, 711, 717, 719, 750, 753, 786, 788, 809, 809, 881, 890, 901, 904, 950, 958, 1005, 1038]}, "dispersion_cm-1": {"(ζ, 0, 0)": {"ζ = 0": [0, 0, 0, 28, 37, 45, 47, 53, 53, 63, 65, 69, 79, 94, 97, 97, 113, "…", 884, 922, 949, 985, 1027], "ζ = 1/2*": [19, 30, 30, 37, 49, 50, 58, 62, 64, 65, 68, 77, 82, 95, 97, "…", 882, 921, 953, 979, 1025], "ζ = 1": [25, 37, 39, 47, 52, 56, 58, 61, 68, 71, 74, 96, 96, 97, 107, "…", 875, 920, 958, 974, 1023]}, "(0, ζ, 0)": {"ζ = 0": [0, 0, 0, 28, 37, 45, 47, 53, 53, 63, 65, 69, 79, 94, 97, 97, 113, "…", 884, 922, 949, 985, 1027], "ζ = 1/2*": [68, 72, 75, 80, 83, 84, 90, 92, 100, 108, 109, 122, 128, 129, 131, "…", 903, 950, 958, 1005, 1038], "ζ = 1": [25, 37, 39, 47, 52, 56, 58, 61, 68, 71, 74, 96, 96, 97, 107, "…", 875, 920, 958, 974, 1023]}, "(0, 0, ζ)": {"ζ = 0": [0, 0, 0, 28, 37, 45, 47, 53, 53, 63, 65, 69, 79, 94, 97, 97, 113, "…", 884, 922, 949, 985, 1027], "ζ = 1/4*": [15, 15, 28, 37, 39, 40, 42, 54, 56, 57, 65, 70, 79, 94, 97, "…", 882, 921, 950, 985, 1027], "ζ = 1/2": [24, 28, 28, 29, 34, 38, 54, 56, 57, 62, 65, 67, 80, 91, 94, "…", 880, 921, 951, 985, 1027]}}, "density_of_states": {"bin_width_cm-1": 100, "percent_of_modes": [8, 20, 23, 17, 9, 3, 8, 6, 3, 2, 1]}, "mean_frequency_cm-1": 367, "mean_frequency_by_element_cm-1": {"Ta": 187, "O": 442}, "debye_temperature_of_the_mean_frequency_K": 704, "widest_gap_cm-1": 24, "branch_groups": [{"branches": 94, "range_cm-1": [0, 487], "kinetic_energy_percent": {"O": 63, "Ta": 37}}, {"branches": 21, "range_cm-1": [511, 809], "kinetic_energy_percent": {"O": 97}}, {"branches": 4, "range_cm-1": [831, 906], "kinetic_energy_percent": {"O": 96}}, {"branches": 2, "range_cm-1": [920, 958], "kinetic_energy_percent": {"O": 97}}, {"branches": 1, "range_cm-1": [971, 1005], "kinetic_energy_percent": {"O": 97}}, {"branches": 1, "range_cm-1": [1014, 1038], "kinetic_energy_percent": {"O": 98}}], "zero_point_energy_meV_per_atom": 68.3, "vibrational_free_energy_meV_per_atom": {"50 K": 68, "100 K": 66, "200 K": 57, "298 K": 40, "600 K": -48, "1000 K": -219}, "vibrational_entropy_J_per_K_mol_atoms": {"50 K": 1.4, "100 K": 5.0, "200 K": 13.2, "298 K": 20.0, "600 K": 34.8, "1000 K": 46.9}, "isochoric_heat_capacity_J_per_K_mol_atoms": {"50 K": 2.9, "100 K": 8.2, "200 K": 15.3, "298 K": 18.9, "600 K": 22.9, "1000 K": 24.2}, "isochoric_specific_heat_at_298_K_J_per_g_K": 0.294, "mean_on_site_force_constant_N_per_m": {"Ta": 529, "O": 237}, "rms_displacement_along_one_axis_at_298_K_Å": {"Ta": 0.059, "O": 0.087}, "rms_displacement_along_one_axis_at_0_K_Å": {"Ta": 0.027, "O": 0.058}, "rms_displacement_by_axis_at_298_K_Å": {"Ta": {"a": 0.06, "b": 0.056, "c": 0.06}, "O": {"a": 0.087, "b": 0.088, "c": 0.087}}}, "structure": {"cell": {"a": 20.686, "b": 3.841, "c": 15.647, "beta": 113.09}, "sites": [["Ta", "4i", 0.0391, 0, 0.1318], ["Ta", "4i", 0.0677, 0, 0.6], ["Ta", "4i", 0.12, 0, 0.4034], ["Ta", "4i", 0.1452, 0, 0.8699], ["Ta", "4i", 0.2243, 0, 0.1344], ["Ta", "4i", 0.3037, 0, 0.4024], ["O", "2a", 0, 0, 0], ["O", "4i", 0.0316, 0, 0.4387], ["O", "4i", 0.0556, 0, 0.8648], ["O", "4i", 0.0766, 0, 0.2808], ["O", "4i", 0.1019, 0, 0.7246], ["O", "4i", 0.1383, 0, 0.1421], ["O", "4i", 0.1655, 0, 0.5709], ["O", "4i", 0.1894, 0, 0.0016], ["O", "4i", 0.2184, 0, 0.416], ["O", "4i", 0.249, 0, 0.8593], ["O", "4i", 0.2724, 0, 0.2768], ["O", "4i", 0.333, 0, 0.1385], ["O", "4i", 0.3667, 0, 0.5564], ["O", "4i", 0.4152, 0, 0.4156], ["O", "4i", 0.4557, 0, 0.854]], "relaxed_in": "r²SCAN", "starting_structure": "a guess, made by putting other elements into another crystal's structure, and relaxing or resizing it with learned potentials"}, "ground_state": {"method": "r²SCAN", "program": "dft", "energy_above_hull_meV_per_atom": 19, "magnetic_order": "none"}, "notes_on_the_results": {"notes": ["The zone's boundary is listed only where a wave doubles the cell. The softest mode there has 92% of its kinetic energy on Ta, and moves the atoms mostly along b. Ta moves furthest.", "It's calculated as a metal, without LO–TO splitting, so if the real crystal has a gap, the top of each band of modes may be too low.", "The remaining notes are on the crystal's structure and ground state.", "The ground state's Fermi level lies about 0.8 eV above a gap of about 2.5 eV, with 2 electrons between them for every 41 atoms."]}, "run_times": {"this_property": ["r²SCAN single point, 380 runs: from 36 s (41 atoms, 96 k-points) to 10 min (82 atoms, 112 k-points) on 16 vCPUs, summing to 18 h.", "phonopy, phonon spectrum and thermal properties from given force constants (41 atoms): 5 s on 4 vCPUs (AMD EPYC).", "phonopy, phonon density of states from given force constants (41 atoms): 3 s on 4 vCPUs (AMD EPYC).", "phonopy, phonon dispersion from given force constants (41 atoms): 2 s on 4 vCPUs (AMD EPYC).", "Together these used 289 vCPU-hours."]}}